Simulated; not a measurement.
{"formula": "V2Se3", "space_group": "P-1", "property": "Bader charges", "method": {"name": "r²SCAN, with Bader's analysis of the density", "program": "our DFT code", "known_error": "In our tests on over 100 crystals, our DFT code's and VASP's mean charges of an element differed by 0.01 e in the median, and by about 0.3 e at most, in perchlorates, where our DFT code's match a calculation with all the electrons."}, "notes": ["Sites are numbered by element in the order of the structure's list, and are given only where an element's atoms differ by 0.05 e or more.", "A Bader charge is not an oxidation state: in a salt it's usually smaller, and in an alloy it also counts how the atoms share the space.", "Our own script averages the atoms' charges, and gives any maximum of the density on a bond between two like atoms of a non-metal or metalloid to those atoms.", "The remaining notes are on the crystal's structure and ground state.", "r²SCAN can choose the wrong magnetic order, or give one to a crystal that really has none."], "caution": "The crystal's structure or ground state is in some doubt; see the notes after the results.", "structure": {"cell": {"a": 6.916, "b": 7.253, "c": 8.651, "alpha": 90.57, "beta": 104.54, "gamma": 104.71}, "sites": [["V", "2i", 0.0155, 0.2458, 0.0314], ["V", "2i", 0.3016, 0.5485, 0.3259], ["V", "2i", 0.3208, 0.1095, 0.3156], ["V", "2i", 0.3368, 0.3237, 0.8214], ["Se", "2i", 0.033, 0.2515, 0.3186], ["Se", "2i", 0.0572, 0.7703, 0.2811], ["Se", "2i", 0.2738, 0.5675, 0.0252], ["Se", "2i", 0.2783, 0.0674, 0.0203], ["Se", "2i", 0.3884, 0.5906, 0.6355], ["Se", "2i", 0.4241, 0.1147, 0.6292]], "relaxed_in": "r²SCAN", "starting_structure": "a guess, made by putting other elements into another crystal's structure, and relaxing or resizing it with learned potentials"}, "values": {"mean_charges_e": {"V": 1.36, "Se": -0.91}, "charges_of_unlike_sites_e": {"Se1": -0.82, "Se2": -0.91, "Se3": -1.01, "Se4": -0.92, "Se5": -0.91, "Se6": -0.89}, "mean_basin_volumes_Å3": {"V": 10.6, "Se": 26.7}}, "ground_state": {"method": "r²SCAN", "program": "our DFT code", "energy_above_hull_meV_per_atom": 4, "magnetic_order": "ferromagnetic"}, "notes_on_the_results": {"notes": ["The remaining notes are on the crystal's structure and ground state.", "Calculated moments can open a gap as narrow as this crystal's in one that is really a metal, as r²SCAN's do in TaSe₂, though a real gap may also be wider."]}, "run_times": {"this_property": ["Our DFT code, r²SCAN single point with Bader charges (20 atoms, 288 k-points, spin-polarised): 4.4 min on 16 vCPUs (AMD EPYC)."]}}